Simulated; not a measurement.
{"reaction": "Ni(Me-amd)2 + SiH4 → Ni(Me-amd)(SiH3) + HMe-amd", "what": "Silylation in the gas: the SiH3 of SiH4 takes the place of Me-amd on Ni, and that leaves with its H.", "abbreviations": {"HMe-amd": "N,N'-dimethylacetamidine, C4H10N2", "Me-amd": "N,N'-dimethylacetamidinate, C4H9N2"}, "about": "One reaction of two uncharged molecules in the gas. The first is a precursor for atomic layer or chemical vapour deposition, a fragment of one or the product of its earlier exchanges, and the other a co-reactant, etchant, by-product or radical that it may meet. Such reactions run where doses overlap, and are only analogues of those on a surface. The reaction was listed by rule, so the same pair may react faster in another way, and its molecules may never have been made. Each is taken as a monomer, though some, such as BH3 and many of Al's, dimerise. Formulas show which atoms are joined, and no multiple bonds.", "method": {"program": "PySCF 2.15.1, in Gaussian basis sets with density fitting. Elements beyond Kr have scalar-relativistic core potentials, and lighter ones no relativity.", "search": "The learned potential OrbMol-v2 searched each molecule's shapes, conformers and spins. It sought the path from random guesses with the bonds half made, and by drawing the free molecules together, and followed each saddle down on both sides. Isomers of one complex are taken to interconvert freely.", "structures": "The lowest few forms of each molecule and the lowest path's saddles were relaxed in ωB97X-D3(BJ), in def2-TZVP with def2-SVP on C and H. So were that path's intermediates, and the reactants' complex and the deepest one where the potential binds them by over 34 kJ/mol, in one whole spin. That functional also gave the harmonic vibrations (by finite differences), the dipoles, the Mayer bond orders and the Hirshfeld charges, whose free atoms are spherical, spin-restricted Hartree–Fock ones.", "energies": "Single points on those structures in def2-TZVPD, with no counterpoise correction. ωB97M-V is the main method, and each molecule has the spin that is lowest in it. Open shells are unrestricted, and so is a singlet saddle, pair's complex or molecule with a partly filled d shell, where ωB97X-D3(BJ) finds that lower. Those states were tested for stability only in that functional, from which the others start. The d⁰ molecules of Cr, Ru and Os were tested too, unless a doubt says otherwise, but are taken as open shells only where all four functionals prefer that by 8 kJ/mol or more, since exact exchange favours it. Other singlet molecules are restricted and untested. r²SCAN has no exact exchange, and usually puts barriers too low. Spin–orbit coupling is left out, but for the levels of free O, OH and halogen atoms, which are from separate first-order PBE0 runs in our DFT code.", "thermal_terms": "Ideal gases at 1 bar, of rigid rotors with unscaled harmonic vibrations, each in one conformer. The entropy of modes under about 100 cm⁻¹ is damped by Grimme's formula. All the methods share these terms.", "rates": "Transition-state theory from the free reactants over each saddle, with Eckart's tunnelling. That is in series with their meeting, as hard spheres 5 Å across, and with the products' parting, by detailed balance with such a meeting (or for a single product, with its falling apart at kT/h). They're forward rates, in the limit of high pressure, with any complex in a steady state. An error of 10 kJ/mol changes one eightfold at 300 °C. The shared entropies' error can be tenfold too, and isn't in the spread."}, "known_errors": ["Against measurements on small molecules, ωB97M-V missed three of our five marks. Its reaction enthalpies are off by 7 kJ/mol on average (8%) in 27 cases with no transition metal, which passed, and by 20 (24%) in 14 with one, which missed. Its 16 rates of abstraction are off threefold on average, which passed. Its 12 other rates are off twentyfold, and their changes between like cases by 106%, which missed. The worst are its only two of transition metals: Ti(NMe2)4 with NH3 is ten million times too slow, for no known reason, and Fe(CO)4 with H2, which changes spin, 20,000 times too fast. Its 20 activation energies are off by 7 kJ/mol (42%), which missed. In that order CCSD(T), which lacks that Ti case, is off by 6%, 16%, elevenfold, eightfold and 21%. Four more cases have no calculated rate. Nearly all the rates are of silanes and germanes, and none is of Mo, W, Ru, Rh or Ir, nor of an exchange between centres, a silylation, an addition to an oxo or a transfer of O.", "In 47 random cases with a rate, most of them small, a separate search from other random starts gave one over ten times higher in 1 (2%), by 300,000 times, and over ten times lower in 2.", "DFT refines only the potential's lowest saddle for a stage, unless that fails. "], "molecules": {"Ni(Me-amd)2": {"spin": "singlet", "other_spins_over_it_kJ_mol": {"triplet": {"ωB97M-V": 24.0, "PW6B95-D3(BJ)": 24.0, "PBE0-D3(BJ)": 18.0, "r²SCAN-D4": 35.5}}, "reacting_bonds": ["Ni–N 1.92 Å, order 0.61; summed over that group's 2 donor atoms, 1.21"], "charges_e": ["Ni +0.18"], "dipole_D": 0.03, "symmetry_number": 2}, "SiH4": {"spin": "singlet", "reacting_bonds": ["H–Si 1.48 Å, order 0.96"], "dipole_D": 0.0, "symmetry_number": 12}, "Ni(Me-amd)(SiH3)": {"spin": "triplet", "other_spins_over_it_kJ_mol": {"singlet, as one determinant that mixes spins (⟨S²⟩ is 0.48 in ωB97M-V), so the pure spin's gap can be twice this": {"ωB97M-V": 24.5, "PW6B95-D3(BJ)": 21.7, "PBE0-D3(BJ)": 28.1, "r²SCAN-D4": 19.8}}, "reacting_bonds": ["Ni–Si 2.33 Å, order 0.98"], "charges_e": ["Ni +0.28"], "dipole_D": 3.89, "symmetry_number": 1}, "HMe-amd": {"spin": "singlet", "reacting_bonds": ["H–N 1.00 Å, order 0.97"], "dipole_D": 2.53, "symmetry_number": 1}}, "reaction_enthalpy_at_298_K_kJ_mol": {"ωB97M-V": 111.6, "PW6B95-D3(BJ)": 113.5, "PBE0-D3(BJ)": 98.3, "r²SCAN-D4": 118.7, "range": "20.4 kJ/mol, 18% of their mean size", "signs": "agree"}, "of_which_zero_point_kJ_mol": 7.5, "reaction_entropy_at_298_K_J_mol_K": 78.4, "ωB97M-V_reaction_free_energy_at_1_bar_kJ_mol": {"100 °C": 81.6, "200 °C": 72.6, "300 °C": 63.3, "400 °C": 53.8}, "paths": [{"whole_spin": "singlet", "tries": 176, "path": "The lowest found. A lower one may exist.", "stages": [{"saddle_between": "the reactants' complex and the products' complex, by descents on the potential, whose saddle is like this one", "imaginary_mode_cm-1": "678i", "enthalpy_over_the_free_reactants_at_298_K_kJ_mol": {"ωB97M-V": 76.2, "PW6B95-D3(BJ)": 70.6, "PBE0-D3(BJ)": 53.0, "r²SCAN-D4": 32.0, "range": "44.2 kJ/mol, 76% of their mean size", "signs": "agree"}, "of_which_zero_point_kJ_mol": 4.0, "entropy_at_298_K_J_mol_K": -153.5, "parting": ["Ni–N 1.87 Å, order 0.63; summed over that group's 2 donor atoms, 0.68", "H–Si 1.71 Å, order 0.40"], "forming": ["Ni–Si 2.29 Å, order 0.63", "H–N 1.63 Å, order 0.18"], "other_bonds_between_the_two": ["Ni–H 1.62 Å, order 0.35"], "charge_on_the_first_reactants_atoms_e": -0.02, "structure_Å": "Ni 0.00 0.00 0.00; C -2.16 0.22 1.97; H -2.87 -0.62 2.09; H -1.28 0.00 2.59; H -2.63 1.13 2.38; N -1.73 0.40 0.60; C -2.57 0.80 -0.36; C -3.99 1.15 0.01; H -4.62 1.30 -0.87; H -4.01 2.08 0.61; H -4.44 0.36 0.63; N -2.09 0.90 -1.57; C -2.86 1.50 -2.65; H -3.72 0.88 -2.94; H -3.23 2.51 -2.41; H -2.21 1.59 -3.53; C 3.00 0.00 -0.90; H 3.75 -0.77 -1.15; H 2.83 0.60 -1.80; H 3.45 0.67 -0.14; N 1.76 -0.59 -0.47; C 1.69 -1.53 0.47; C 2.89 -2.25 1.03; H 2.59 -3.10 1.67; H 3.49 -1.55 1.63; H 3.52 -2.63 0.21; N 0.43 -1.69 0.85; C 0.00 -2.51 1.95; H 0.42 -3.53 1.89; H -1.09 -2.61 1.92; H 0.28 -2.09 2.94; Si 0.42 2.23 -0.35; H -0.53 1.03 -1.13; H -0.68 3.20 -0.12; H 1.21 2.68 -1.53; H 1.34 2.28 0.82"}], "lowest_complexes_found": [{"what": "the products' complex", "enthalpy_over_the_free_reactants_at_298_K_kJ_mol": {"ωB97M-V": -40.2, "PW6B95-D3(BJ)": -35.4, "PBE0-D3(BJ)": -48.9, "r²SCAN-D4": -59.8, "range": "24.4 kJ/mol, 53% of their mean size", "signs": "agree"}, "entropy_at_298_K_J_mol_K": -139.0, "parting": ["Ni–N 1.90 Å, order 0.54", "H–Si 2.63 Å, order 0.03"], "forming": ["Ni–Si 2.23 Å, order 0.91", "H–N 1.01 Å, order 0.94"], "charge_on_the_first_reactants_atoms_e": 0.1}]}, {"whole_spin": "triplet", "tries": 160, "path": "The lowest found. A lower one may exist.", "stages": [{"saddle_between": "the reactants' complex and the products' complex, by descents on the potential, whose saddle is like this one", "imaginary_mode_cm-1": "1289i", "enthalpy_over_the_free_reactants_at_298_K_kJ_mol": {"ωB97M-V": 88.8, "PW6B95-D3(BJ)": 84.6, "PBE0-D3(BJ)": 61.5, "r²SCAN-D4": 71.2, "range": "27.3 kJ/mol, 36% of their mean size", "signs": "agree"}, "of_which_zero_point_kJ_mol": -3.3, "entropy_at_298_K_J_mol_K": -115.9, "parting": ["Ni–N 2.02 Å, order 0.45; summed over that group's 2 donor atoms, 0.66", "H–Si 1.79 Å, order 0.48"], "forming": ["Ni–Si 2.52 Å, order 0.48", "H–N 1.38 Å, order 0.26"], "other_bonds_between_the_two": ["Ni–H 1.77 Å, order 0.23"], "charge_on_the_first_reactants_atoms_e": 0.08, "spin_on_them": 1.88, "structure_Å": "Ni 0.00 0.00 0.00; C -2.79 0.15 1.75; H -3.82 -0.17 1.49; H -2.39 -0.61 2.44; H -2.87 1.10 2.32; N -1.92 0.25 0.61; C -2.15 1.07 -0.41; C -3.39 1.92 -0.56; H -3.70 1.98 -1.61; H -3.16 2.95 -0.23; H -4.22 1.54 0.04; N -1.13 1.11 -1.26; C -1.09 2.01 -2.39; H -1.86 1.76 -3.15; H -1.23 3.07 -2.11; H -0.11 1.92 -2.88; C 3.09 -0.36 -1.70; H 3.10 -1.21 -2.40; H 2.87 0.55 -2.29; H 4.10 -0.24 -1.28; N 2.06 -0.50 -0.70; C 2.12 -1.40 0.31; C 3.35 -2.24 0.56; H 3.16 -3.02 1.30; H 4.17 -1.60 0.93; H 3.69 -2.71 -0.37; N 1.04 -1.39 1.04; C 0.90 -2.15 2.27; H 0.93 -3.24 2.09; H -0.08 -1.91 2.71; H 1.68 -1.90 3.01; Si 1.10 2.12 0.80; H 2.23 2.24 1.79; H 1.31 3.21 -0.20; H -0.14 2.46 1.55; H 1.64 0.67 -0.09"}]}], "rates": {"whole_spin": "triplet", "°C": [100, 200, 300, 400], "log10_rate_constant_cm3_per_molecule_and_s": {"ωB97M-V": [-24.9, -22.1, -20.2, -18.9], "PW6B95-D3(BJ)": [-24.3, -21.7, -19.9, -18.6], "PBE0-D3(BJ)": [-21.1, -19.1, -17.8, -16.8], "r²SCAN-D4": [-22.6, -20.2, -18.6, -17.5], "range": [3.8, 3.0, 2.4, 2.1]}, "ωB97M-V_log10_chance_per_collision": [-15.5, -12.8, -11.0, -9.6], "ωB97M-V_limited_at_300_°C_by": "a saddle", "ωB97M-V_tunnelling_factor_at_the_highest_saddle": [1.0, 1.0, 1.0, 1.0]}, "doubts": ["Some of these results are doubtful; see the notes after them."], "notes_on_the_results": {"doubts": ["On the potential the singlet saddle's descent towards the reactants stops in a strained form, about 43 kJ/mol over them. The way between the two wasn't sought, so the barrier may be higher.", "The rate is the triplet path's, which the reactants in their lowest spins can reach only by a change of spin. That crossing wasn't calculated, and can make it far slower."]}, "run_times": ["search over shapes, conformers and spins, with the learned potential OrbMol-v2 (31 atoms): 342 s on 16 vCPUs (AMD EPYC).", "ωB97X-D3(BJ) relaxations and vibrations, and single points in four functionals, in PySCF (31 atoms): 16,177 s on 16 vCPUs (AMD EPYC).", "search over shapes, conformers and spins, with the learned potential OrbMol-v2, 3 runs (5 to 20 atoms): 13 to 97 s each on 4 vCPUs (AMD EPYC, Intel Xeon).", "ωB97X-D3(BJ) relaxations and vibrations, and single points in four functionals, in PySCF (5 atoms): 24 s on 4 vCPUs (AMD EPYC).", "ωB97X-D3(BJ) relaxations and vibrations, and single points in four functionals, in PySCF, 2 runs (16 to 20 atoms): 518 to 6,833 s each on 8 vCPUs (AMD EPYC, Intel Xeon).", "search for a reaction's path, with the learned potential OrbMol-v2, 4 runs (36 atoms): 1,699 to 2,247 s each on 16 vCPUs (AMD EPYC).", "ωB97X-D3(BJ) saddle search and vibrations, and single points in four functionals, in PySCF, 2 runs (36 atoms): 4,798 to 12,107 s each on 32 vCPUs (Intel Xeon).", "ωB97X-D3(BJ) relaxation of a complex, its vibrations, and single points in four functionals, in PySCF (36 atoms): 6,935 s on 32 vCPUs (AMD EPYC)."]}